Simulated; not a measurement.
{"title": "Ordered monolayers of R–COOH (R = 11-aminoundecyl) on bare anatase TiO₂(101)", "method": "Plane-wave PAW DFT in VASP 6.6.1, at 0 K with no vibrations. rev-vdW-DF2 relaxed the structures, and r²SCAN+rVV10, optB88-vdW and BEEF-vdW are single points on those. The three vdW-DFs use VASP's recommended PAW datasets at 500 eV, and r²SCAN+rVV10 harder ones at 600 eV. The single points have real-space projectors, a dipole correction and on a metal a finer mesh of k-points than the relaxations. Smearing is Gaussian, of 0.15 eV on a metal and otherwise 0.03, and energies are extrapolated to none. At each density, rigid molecules with extended chains were packed from random starts, the learned potential PET-MAD-S with D3 relaxed and varied the best of those, and DFT relaxed the lowest few. The free molecule is the lowest of up to four conformers, with its chain extended. A second search on the potential began from the lowest arrangements of the heads and their protons that it had found with ethyl tails.", "known_errors": "This kind of calculation missed our marks against measured monolayers, each of which was compared at its measured density, or else at the one with the lowest energy per molecule. For 33 layers the change of work function was off by 0.5 to 0.6 eV (69 to 87%, by the functional), mostly too negative, which is about as poor as guessing one value. Only 8 of those were measured from a clean face, and there rev-vdW-DF2 was off by 0.4 eV (56%). The tilts of 22 were off by 23° (109%), mostly too large. The thicknesses of 13 were off by 18%, and the densities of 18 by 19%, both mostly too small. The energies are unchecked. A second, harder search of 55 random layers found a packing over 0.1 eV lower for 3 of them, by up to 0.3 eV (16%). It moved their changes of work function, which depend strongly on the packing, by about 0.14 eV (12%) on average, and by up to 1.6 eV. Finer k-points moved 16 layers' energies by at most 0.02 eV (0.3% on average). The layer is a perfect crystal with at most three molecules in its cell, on a flat face. So small a cell can space the heads unevenly, which overstates a layer's crowding. A real layer has disordered chains, domains and pinholes, and may rebuild the face, as thiolates do on Cu, Ag and Au by binding adatoms. The search started from the stated form of the head, with acidic protons free to move, so another form may be lower. No barrier to forming the layer, or to its falling apart, was calculated. The energies leave out the entropy that a gas loses on binding, and any solvent, so they don't by themselves say which density forms. ", "face": {"name": "bare anatase TiO₂(101)", "made": "The slab was cut from the bulk crystal, with 4 corrugated layers, of which the lowest is held. Its back is bare and relaxed. It keeps the lattice constants of r²SCAN+rVV10, and was relaxed again in each layer's own cell."}, "molecule": {"formula": "C₁₂H₂₅NO₂", "smiles": "OC(=O)CCCCCCCCCCCN", "R": "11-aminoundecyl"}, "equation": "R–COOH → RCOO* + H*", "notation": "* marks what is on the face, and a negative energy is downhill from the clean face and the gas. The H* is on one of the face's anions. A tilt is from the face's normal, and the thickness runs from the clean face's highest atom to each molecule's highest, both other than H, and is averaged over the cell's molecules. The change of work function is that of the vacuum level over the face, against that under the slab. It leaves out band bending.", "layers": [{"molecules_per_nm²": 5.17, "area_per_molecule_Å²": 19.3, "molecules_in_the_cell": 2, "k_points": "3×3", "energy_of_the_equation_per_molecule_eV": {"rev-vdW-DF2": -2.17, "r²SCAN+rVV10": -2.34, "optB88-vdW": -2.72, "BEEF-vdW": -1.47}, "energy_per_area_in_rev-vdW-DF2_eV_per_nm²": -11.2, "change_of_work_function_eV": {"rev-vdW-DF2": -0.45, "r²SCAN+rVV10": -0.39, "optB88-vdW": -0.43, "BEEF-vdW": -0.34}, "tilt_of_each_tail_degrees": [31, 30], "thickness_Å": 15.5, "gauche_bonds_within_the_cell's_tails": 0, "each_molecule's_bonds_to_the_face_Å": ["O–Ti 1.92", "O–Ti 1.92"], "packings_relaxed_with_the_potential": 480, "DFT's_other_packings_above_it_eV_per_molecule": [0.04, 0.11]}, {"molecules_per_nm²": 3.45, "area_per_molecule_Å²": 29.0, "molecules_in_the_cell": 2, "k_points": "2×2", "energy_of_the_equation_per_molecule_eV": {"rev-vdW-DF2": -2.19, "r²SCAN+rVV10": -2.34, "optB88-vdW": -2.69, "BEEF-vdW": -1.77}, "energy_per_area_in_rev-vdW-DF2_eV_per_nm²": -7.5, "change_of_work_function_eV": {"rev-vdW-DF2": -1.08, "r²SCAN+rVV10": -1.07, "optB88-vdW": -1.07, "BEEF-vdW": -0.99}, "tilt_of_each_tail_degrees": [51, 50], "thickness_Å": 11.5, "gauche_bonds_within_the_cell's_tails": 0, "each_molecule's_bonds_to_the_face_Å": ["O–Ti 2.02, O–Ti 2.08", "O–Ti 2.03"], "packings_relaxed_with_the_potential": 476, "DFT's_other_packings_above_it_eV_per_molecule": [0.01, 0.11, 0.12]}, {"molecules_per_nm²": 2.58, "area_per_molecule_Å²": 38.7, "molecules_in_the_cell": 1, "k_points": "3×3", "energy_of_the_equation_per_molecule_eV": {"rev-vdW-DF2": -2.14, "r²SCAN+rVV10": -2.36, "optB88-vdW": -2.67, "BEEF-vdW": -1.62}, "energy_per_area_in_rev-vdW-DF2_eV_per_nm²": -5.5, "change_of_work_function_eV": {"rev-vdW-DF2": -1.32, "r²SCAN+rVV10": -1.32, "optB88-vdW": -1.32, "BEEF-vdW": -1.25}, "tilt_of_each_tail_degrees": [64], "thickness_Å": 8.5, "gauche_bonds_within_the_cell's_tails": 0, "each_molecule's_bonds_to_the_face_Å": ["O–Ti 2.06, O–Ti 2.09"], "packings_relaxed_with_the_potential": 240, "DFT's_other_packings_above_it_eV_per_molecule": [0.03, 0.08, 0.1]}], "between_the_densities": {"molecules_per_nm²_with_the_lowest_energy_per_molecule": {"rev-vdW-DF2": 3.45, "r²SCAN+rVV10": 2.58, "optB88-vdW": 5.17, "BEEF-vdW": 3.45}, "one_density_is_within_0.05_eV_of_the_lowest_in_every_method": true, "energy_of_each_added_molecule_eV": {"from 2.58 to 3.45 per nm²": {"rev-vdW-DF2": -2.3, "r²SCAN+rVV10": -2.3, "optB88-vdW": -2.8, "BEEF-vdW": -2.2}, "from 3.45 to 5.17 per nm²": {"rev-vdW-DF2": -2.1, "r²SCAN+rVV10": -2.3, "optB88-vdW": -2.8, "BEEF-vdW": -0.9}}, "note": "An added molecule's energy is a small difference between two layers, which magnifies their errors several times."}, "structure_of_one_layer": {"molecules_per_nm²": 5.17, "cell_Å": [[1.888, 5.124, 0.0], [-7.55, 0.0, 0.0], [0.0, 0.0, 48.0]], "atoms_Å": ["O -3.78 1.53 1.00 held", "Ti -3.78 3.12 1.88 held", "O -5.66 3.63 1.66 held", "O -3.78 5.08 2.40 held", "Ti -3.78 0.34 2.41 held", "O -3.78 2.17 3.38 held", "O -5.67 5.03 4.48", "Ti -0.01 1.65 5.32", "O -5.67 2.07 5.40", "O -0.01 3.57 5.99", "Ti -5.67 3.93 6.09", "O -0.01 0.64 6.89", "O -5.67 3.57 8.06", "Ti -0.01 0.26 8.81", "O -5.68 0.66 8.93", "O -0.01 2.12 9.57", "Ti -5.67 2.50 9.70", "O -5.69 4.35 10.41", "O -5.66 2.19 11.65", "Ti -5.69 4.05 12.32", "O -0.03 4.45 12.40", "O -0.03 0.74 13.18", "Ti -5.72 1.13 13.31", "O -5.75 2.98 13.99", "O -0.00 1.53 1.00 held", "Ti -0.00 3.12 1.88 held", "O -1.89 3.63 1.66 held", "O -0.00 5.08 2.40 held", "Ti -0.00 0.34 2.41 held", "O -0.00 2.17 3.38 held", "O -1.89 5.03 4.48", "Ti -3.78 1.65 5.32", "O -1.89 2.07 5.40", "O -3.78 3.57 5.99", "Ti -1.89 3.93 6.09", "O -3.79 0.64 6.89", "O -1.89 3.57 8.06", "Ti -3.79 0.25 8.81", "O -1.90 0.66 8.94", "O -3.79 2.12 9.57", "Ti -1.90 2.50 9.70", "O -1.92 4.35 10.41", "O -1.88 2.19 11.65", "Ti -1.92 4.05 12.32", "O -3.81 4.45 12.41", "O -3.80 0.74 13.17", "Ti -1.94 1.13 13.31", "O -1.97 2.98 13.99", "O -5.65 0.45 15.10", "C -4.88 0.17 16.13", "O -4.36 -0.96 16.28", "C -4.64 1.31 17.08", "C -4.13 0.95 18.47", "C -3.84 2.21 19.28", "C -3.40 1.95 20.72", "C -3.09 3.25 21.48", "C -2.69 3.04 22.94", "C -2.36 4.35 23.66", "C -1.98 4.17 25.13", "C -1.63 5.49 25.82", "C -1.26 5.34 27.30", "C -0.85 6.68 27.92", "N -0.44 6.53 29.32", "H -5.56 1.92 17.14", "H -3.92 1.97 16.56", "H -4.88 0.33 18.99", "H -3.23 0.32 18.39", "H -3.07 2.81 18.76", "H -4.74 2.85 19.29", "H -4.19 1.39 21.26", "H -2.51 1.30 20.73", "H -2.29 3.80 20.95", "H -3.98 3.91 21.44", "H -1.81 2.36 22.98", "H -3.50 2.52 23.47", "H -1.53 4.86 23.13", "H -3.23 5.03 23.58", "H -2.82 3.69 25.67", "H -1.13 3.47 25.21", "H -0.79 5.96 25.28", "H -2.48 6.19 25.72", "H -0.44 4.62 27.42", "H -2.12 4.93 27.86", "H 0.01 7.08 27.35", "H -1.68 7.41 27.78", "H -0.06 7.41 29.67", "H -1.25 6.31 29.90", "O -7.54 5.57 15.10", "C -6.78 5.28 16.13", "O -6.27 4.15 16.27", "C -6.53 6.41 17.08", "C -6.02 6.03 18.47", "C -5.73 7.29 19.29", "C -5.29 7.01 20.73", "C -4.98 8.30 21.50", "C -4.57 8.07 22.95", "C -4.25 9.37 23.70", "C -3.87 9.15 25.16", "C -3.51 10.45 25.89", "C -3.19 10.23 27.37", "C -2.79 11.51 28.11", "N -2.57 11.35 29.55", "H -7.45 7.02 17.15", "H -5.81 7.08 16.57", "H -6.77 5.41 18.99", "H -5.12 5.41 18.38", "H -4.96 7.89 18.77", "H -6.63 7.93 19.31", "H -6.07 6.44 21.26", "H -4.39 6.36 20.73", "H -4.18 8.86 20.98", "H -5.87 8.96 21.47", "H -3.70 7.40 22.99", "H -5.38 7.53 23.49", "H -3.42 9.89 23.17", "H -5.12 10.05 23.64", "H -4.70 8.65 25.69", "H -3.01 8.45 25.22", "H -2.66 10.93 25.39", "H -4.35 11.16 25.80", "H -2.38 9.49 27.47", "H -4.06 9.79 27.89", "H -1.87 11.92 27.66", "H -3.56 12.28 27.97", "H -3.47 11.10 29.99", "H -1.95 10.56 29.73", "H -5.99 3.37 14.90", "H -2.21 3.38 14.90"]}, "run_times": ["rev-vdW-DF2 relaxation of a molecule in VASP, with the learned potential PET-MAD-S choosing the steps, 4 runs (40 atoms): 413 to 710 s each on 32 vCPUs (AMD EPYC).", "single points of a molecule in VASP, in rev-vdW-DF2, optB88-vdW, BEEF-vdW (40 atoms): 403 s on 32 vCPUs (AMD EPYC).", "single points of a molecule in VASP, in r²SCAN+rVV10 (40 atoms): 437 s on 32 vCPUs (AMD EPYC).", "search over packings with the learned potential PET-MAD-S and D3, 12 runs (70 to 152 atoms): 796 to 2,554 s each on 32 vCPUs (AMD EPYC, Intel Xeon).", "rev-vdW-DF2 relaxation in VASP, with the learned potential PET-MAD-S choosing the steps, 14 runs (72 to 152 atoms): 538 to 2,873 s each on 32 vCPUs (AMD EPYC, Intel Xeon).", "rev-vdW-DF2 relaxation in VASP, with the learned potential PET-MAD-S choosing the steps, 3 runs (48 atoms): 1,263 to 5,595 s each on 16 vCPUs (AMD EPYC).", "single points in VASP, in rev-vdW-DF2, optB88-vdW, BEEF-vdW, 4 runs (72 to 152 atoms): 606 to 1,338 s each on 32 vCPUs (AMD EPYC, Intel Xeon).", "single points in VASP, in r²SCAN+rVV10, 5 runs (48 to 152 atoms): 847 to 1,838 s each on 32 vCPUs (AMD EPYC, Intel Xeon).", "single points in VASP, in rev-vdW-DF2, with spin, 3 runs (88 to 152 atoms): 823 to 1,169 s each on 32 vCPUs (AMD EPYC, Intel Xeon).", "single points in VASP, in rev-vdW-DF2, optB88-vdW, BEEF-vdW (48 atoms): 981 s on 16 vCPUs (AMD EPYC).", "search over packings with the learned potential PET-MAD-S and D3, 6 runs (59 to 88 atoms): 293 to 497 s each on 16 vCPUs (AMD EPYC, Intel Xeon)."]}